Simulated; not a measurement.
{"property": "how strain changes a point defect's energies", "host": "rhombohedral LaAlO3", "formula": "LaAlO3", "defect": "Sr on a site of La paired with Sr on a site of La", "symbol": "Sr_La–Sr_La", "method": "Plane-wave PAW DFT, in a supercell of 160 sites with one k-point away from Γ, Gaussian smearing of 0.01 eV and no symmetry, at 0 K and without vibrations, dispersion or spin–orbit coupling. Each charge starts from its own lowest site, structure and spin, which a search of many sites, rebonded shapes and random moves had found in r²SCAN and HSE06, without strain and with an older build. HSE06 relaxed the atoms to 0.005 eV/Å without strain, and to 0.01 at each strain of the series. DD-r²SCAN and r²SCAN each moved the atoms again, without strain. Each method has its own lattice and elastic constants, and its cutoff's middle is 510 eV in HSE06, 570 eV in DD-r²SCAN and 570 eV in r²SCAN. DD-r²SCAN is a dielectric-dependent global hybrid on r²SCAN, whose 22.6% of exact exchange is the inverse of r²SCAN's optical permittivity. Each relaxed cell was searched for lower electronic states. A strained one starts from the unstrained structure and magnetic order, so another form may come lower under strain. Dipoles come from the stress less the perfect supercell's, averaged over the defect's own symmetry. Charged formation energies have Kumagai and Oba's correction, with r²SCAN's static permittivity and its slope in the strain. Their dipoles take the band edge's own slope, in place of the program's estimated offset.", "known_error": "Against measurements, and as a share of their mean size, HSE06 missed the volumes of 12 dopants in Si, Ge, GaAs and diamond by 20% on average, the pressure shifts of 16 levels in Si, Ge, GaAs and InP by 19%, and the traceless dipoles of 6 defects in Si and diamond by 26%, with every clear sign right. Most of those levels' shifts are largely the band's own. No other host was checked, and so no oxide or nitride.", "definitions": "Strain and stress are positive in tension. The conventional cell's a lies along x and its b in the plane of x and y, and tensors are listed as xx, yy, zz, yz, xz and xy. The elastic dipole is minus the formation energy's slope in the strain, with the atoms' chemical potentials fixed. The relaxation volume is that energy's slope in the pressure, where 1 Å³ is 6.24 meV/GPa. It's the crystal's change of volume at a fixed number of sites. An atom's listed neighbours are only its nearest, and may leave out bonds that are over about a tenth longer. A charged defect's values depend on where its electrons go, and have the Fermi level tied to the valence band's top unless they name the conduction band. Where a strain splits either edge, dipoles and slopes take its mean, while the series takes the highest valence state and the lowest conduction one. Under biaxial strain the crystal is a film on the named plane with a free face, and under uniaxial stress a bar along the named direction with free sides, both by linear elasticity. Slopes are for the printed orientation under each equivalent plane or direction. The series takes at each sign the one that lowers the energy most, as if the defect could turn. Each charge is oriented and turned by itself, so the difference of two charges' printed slopes needn't be a level's. The values hold only for the printed form and its copies under the host's symmetry. Any form on an unlike site or along an unlike bond wasn't strained, though it can lie close in energy and have slopes of the other sign.", "notes": ["This host's stress is far from linear in a strain of 1%, so its elastic constants, and the volumes and slopes that rest on them, are rough.", "At the charge -2: In the search this pair lay above its separated parts at every Fermi level, so it isn't bound, and would last only while they can't move.", "By the search it can also take the charge +1, at which it wasn't strained.", "In HSE06 even the far atoms around the charge 0 moved by a mean 0.15 Å, so its dipole probably depends on the supercell.", "The series has no value for the charge 0 at a biaxial strain of -2%, a biaxial strain of +1% and a biaxial strain of +2%, since the whole supercell distorted, so the strained host may not be stable around it.", "At a biaxial strain of -2% in HSE06, the charge -2 may have changed its form, as its energy is 228 meV higher than the stresses account for.", "The series has no value for the charge -2 at a biaxial strain of -1%, since the whole supercell distorted, so the strained host may not be stable around it."], "host_crystal": {"space_group": "R-3c", "a_b_c_Å": {"HSE06": [5.359, 5.359, 13.07], "DD-r²SCAN": [5.341, 5.341, 13.046], "r²SCAN": [5.369, 5.369, 13.111]}, "volume_per_atom_Å3": {"HSE06": 10.83, "DD-r²SCAN": 10.74, "r²SCAN": 10.91}, "bulk_modulus_GPa": {"HSE06": 200, "DD-r²SCAN": 211, "r²SCAN": 200}, "elastic_constants_in_HSE06_GPa": {"C11": 333, "C12": 166, "C13": 95, "C14": 47, "C24": -47, "C33": 425, "C44": 115, "C56": 47, "C66": 83}, "band_gap_eV": {"HSE06": 5.46, "DD-r²SCAN": 6.22, "r²SCAN": 4.39}, "gap_under_pressure_meV_per_GPa": {"HSE06": -9.1, "DD-r²SCAN": -8.3, "r²SCAN": -5.9}, "dipole_to_add_per_unit_charge_for_the_conduction_band_in_HSE06_eV": [-3.9, -3.9, 2.6, 0.0, 0.0, 0.0]}, "states": [{"charge": 0, "net_spin_μB": 0, "structure_in_HSE06": {"point_group_within_0.1_Å": "1", "in_words": "One Sr has 12 O at 2.56 to 2.91 Å, 8 Al at 3.23 to 3.41 Å and 1 La at 3.69 Å, and lies on a site of La, which in the perfect crystal has 12 neighbours at a mean 2.68 Å. One Sr has 10 O at 2.36 to 2.79 Å and 6 Al at 3.09 to 3.37 Å, and lies 0.22 Å from a site of La, which in the perfect crystal has 12 neighbours at a mean 2.68 Å. The host's other largest moves are O by 0.97 Å, O by 0.46 Å, O by 0.41 Å and O by 0.38 Å.", "nearest_atoms_Å": ["Sr 1.40 0.81 -1.03", "Sr -1.40 -0.81 1.03", "O 0.44 -0.47 2.46", "O -2.56 -3.04 1.17", "O -1.28 0.73 -0.94", "O 2.74 3.03 -1.01", "O 0.14 0.04 -3.12", "O -3.95 -0.68 1.03", "O -2.66 -1.62 -1.15", "O 2.68 -1.56 -1.02", "O 1.28 -0.66 1.24", "O 0.04 -1.72 -1.04", "O -2.58 -0.11 3.35", "O -2.53 1.66 1.29", "O 0.01 3.10 -1.14", "O 2.86 0.10 -3.20", "O 0.20 1.80 1.23", "O 4.15 0.69 -0.86", "O 1.46 2.42 -3.33", "O 0.19 -3.09 1.30"]}, "Bader_charges_and_volumes_in_HSE06": "Sr +1.62 e and 14.8 Å³; Sr +1.61 e and 14.2 Å³; the perfect host's Al +2.59 e and 3.1 Å³; the perfect host's La +2.19 e and 16.3 Å³; the perfect host's O -1.59 e and 11.6 Å³", "elastic_dipole_eV": {"HSE06": [-0.1, 6.1, 16.1, -5.0, 8.1, 6.1], "DD-r²SCAN": [2.5, 7.2, 11.3, -5.1, 6.9, 4.3], "r²SCAN": [1.6, 6.8, 11.4, -4.9, 6.9, 4.8]}, "relaxation_volume_Å3": {"HSE06": 5.7, "DD-r²SCAN": 5.2, "r²SCAN": 5.2}, "slopes_of_the_formation_energy": {"meV_per_%_of_biaxial_strain": {"(0 0 1)": {"HSE06": 12, "DD-r²SCAN": -47, "r²SCAN": -34}}, "meV_per_%_of_strain_under_uniaxial_stress": {"[1 0 0]": {"HSE06": 20, "DD-r²SCAN": -6, "r²SCAN": 1}, "[1 1 0]": {"HSE06": -45, "DD-r²SCAN": -34, "r²SCAN": -38}, "[0 1 0]": {"HSE06": 33, "DD-r²SCAN": 7, "r²SCAN": 15}}}}, {"charge": -2, "net_spin_μB": 0, "structure_in_HSE06": {"point_group_within_0.1_Å": "-1", "in_words": "One Sr has 12 O at 2.56 to 2.89 Å, 8 Al at 3.24 to 3.29 Å, 1 Sr at 3.73 Å and 1 La at 3.74 Å, and lies on a site of La, which in the perfect crystal has 12 neighbours at a mean 2.68 Å. A second has the same distances.", "nearest_atoms_Å": ["Sr 1.32 0.76 -1.07", "Sr -1.32 -0.76 1.07", "O -0.08 1.48 1.14", "O 0.08 -1.48 -1.14", "O 0.06 3.00 -1.09", "O -0.06 -3.00 1.09", "O 3.91 0.77 -1.08", "O -3.91 -0.77 1.08", "O 1.52 -0.80 1.12", "O -1.52 0.80 -1.12", "O 2.61 -0.16 -3.29", "O 2.62 1.71 1.12", "O -2.62 -1.71 -1.12", "O -2.61 0.16 3.29", "O -0.11 0.14 -3.31", "O 0.11 -0.14 3.31", "O 1.51 2.35 -3.31", "O -1.51 -2.35 3.31", "O 2.79 -1.72 -1.08", "O 2.78 3.26 -1.10"]}, "Bader_charges_and_volumes_in_HSE06": "Sr +1.61 e and 14.6 Å³; Sr +1.61 e and 14.6 Å³", "elastic_dipole_eV": {"HSE06": [-0.2, 0.9, 4.1, 0.3, 0.2, -0.5], "DD-r²SCAN": [-0.6, 0.4, 3.6, 0.3, 0.2, -0.5], "r²SCAN": [-0.6, 0.4, 3.3, 0.3, 0.2, -0.5]}, "relaxation_volume_Å3": {"HSE06": 1.2, "DD-r²SCAN": 0.8, "r²SCAN": 0.8}, "relaxation_volume_with_the_Fermi_level_at_the_conduction_band_Å3": {"HSE06": 4.1, "DD-r²SCAN": 3.5, "r²SCAN": 2.7}, "slopes_of_the_formation_energy": {"meV_per_%_of_biaxial_strain": {"(0 0 1)": {"HSE06": 12, "DD-r²SCAN": 18, "r²SCAN": 17}}, "meV_per_%_of_strain_under_uniaxial_stress": {"[1 0 0]": {"HSE06": 13, "DD-r²SCAN": 14, "r²SCAN": 14}, "[1 1 0]": {"HSE06": 5, "DD-r²SCAN": 6, "r²SCAN": 6}, "[0 1 0]": {"HSE06": -10, "DD-r²SCAN": -8, "r²SCAN": -9}}}}], "levels": [{"transition": "(0/-2)", "notes": ["In r²SCAN it lies outside the gap."], "above_the_valence_band_eV": {"HSE06": 0.39, "DD-r²SCAN": 0.71, "r²SCAN": -0.43}, "growth_of_its_distance_from_the_valence_band_meV_per_GPa": {"HSE06": -14, "DD-r²SCAN": -14, "r²SCAN": -14}, "growth_of_its_distance_from_the_conduction_band_meV_per_GPa": {"HSE06": 5, "DD-r²SCAN": 5, "r²SCAN": 8}}], "agreement_of_the_methods": "Each of the defect's volumes and slopes has 3 methods. Of the 12 that aren't close to zero, they differ on the sign of 2 (the biaxial slope for the charge 0 on (0 0 1) and the uniaxial slope for the charge 0 on [1 0 0]), and their range is a median 35% of the largest size. They agree on the order of the charges' volumes.", "series_in_HSE06": {"hydrostatic_pressure": {"volume_change_%": [-1.5, 0.0, 1.5], "pressure_GPa": [3.1, 0.0, -2.89], "band_gap_eV": [5.426, 5.456, 5.486], "charge_0": {"change_in_formation_energy_meV": [104, 0, -111], "mean_distance_from_Sr_to_its_10_nearest_O_Å": [2.682, 2.693, 2.705], "mean_distance_from_Sr_to_its_4_nearest_O_Å": [2.475, 2.482, 2.489]}, "charge_-2": {"change_in_formation_energy_meV": [19, 0, -24], "mean_distance_from_Sr_to_its_10_nearest_O_Å": [2.677, 2.69, 2.704]}, "(0/-2)_above_the_valence_band_eV": [0.352, 0.395, 0.438]}, "biaxial_strain_on_(0 0 1)": {"strain_%": [-2.0, -1.0, 0.0, 1.0, 2.0], "stress_GPa": [-9.81, -4.72, 0.0, 4.4, 8.5], "volume_change_per_unit_strain": 1.55, "band_gap_eV": [5.244, 5.36, 5.456, 5.516, 5.526], "rise_of_the_valence_top_beyond_its_mean_slope_meV": [13, 3, 0, 23, 87], "charge_0": {"change_in_formation_energy_meV": [null, -8, 0, null, null], "mean_distance_from_Sr_to_its_10_nearest_O_Å": [null, 2.68, 2.693, null, null], "mean_distance_from_Sr_to_its_4_nearest_O_Å": [null, 2.466, 2.482, null, null]}, "charge_-2": {"change_in_formation_energy_meV": [-16, null, 0, -40, -174], "mean_distance_from_Sr_to_its_10_nearest_O_Å": [2.686, null, 2.69, 2.7, 2.71]}, "(0/-2)_above_the_valence_band_eV": [null, null, 0.395, null, null]}, "uniaxial_stress_along_[1 0 0]_unless_another_is_named": {"strain_%": [-1.0, 0.0, 1.0], "stress_GPa": [-2.82, 0.0, 3.0], "volume_change_per_unit_strain": 0.34, "band_gap_eV": [4.99, 5.456, 5.163], "rise_of_the_valence_top_beyond_its_mean_slope_meV": [78, 0, 32], "charge_0": {"direction": ["[0 1 0]", null, "[1 1 0]"], "change_in_formation_energy_meV": [20, 0, -40], "mean_distance_from_Sr_to_its_10_nearest_O_Å": [2.691, 2.693, 2.695], "mean_distance_from_Sr_to_its_4_nearest_O_Å": [2.488, 2.482, 2.494]}, "charge_-2": {"direction": ["[1 0 0]", null, "[0 1 0]"], "change_in_formation_energy_meV": [-162, 0, -65], "mean_distance_from_Sr_to_its_10_nearest_O_Å": [2.685, 2.69, 2.693]}, "(0/-2)_above_the_valence_band_eV": [0.304, 0.395, 0.382]}}, "run_times": ["HSE06 relaxation and search for lower states of the perfect supercell, in the DFT code (160 atoms): 37 s on one H200.", "HSE06 relaxation and search for lower states, in the DFT code, 2 runs (160 atoms): 34 to 43 s each on one H100.", "HSE06 relaxations and searches for lower states under strain of the perfect supercell, in the DFT code, 5 runs (160 atoms): 50 to 96 s each on one H200.", "HSE06 relaxations and searches for lower states under strain, in the DFT code, 2 runs (160 atoms): 242 to 274 s each on one H100.", "DD-r²SCAN relaxation and search for lower states of the perfect supercell, in the DFT code (160 atoms): 49 s on one H200.", "DD-r²SCAN relaxation and search for lower states, in the DFT code, 2 runs (160 atoms): 40 to 42 s each on one H100.", "r²SCAN relaxation and search for lower states of the perfect supercell, in the DFT code (160 atoms): 339 s on 8 vCPUs (AMD EPYC).", "r²SCAN relaxation and search for lower states, in the DFT code, 2 runs (160 atoms): 247 to 259 s each on 8 vCPUs (AMD EPYC 9755)."]}